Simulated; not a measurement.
{"series": "Ordered monolayers: R = octyl; bare Ti(0001); 5.39 molecules per nm²", "what_changes": "the head", "about": "These values are gathered from the members' own records, and the series may have further members that aren't given here. A pair of members is compared in the methods that have both. The methods disagree on it if two put it in opposite orders, each by more than any stated margin, and it's otherwise too close to tell if one is within that margin. Signs are counted likewise. A percentage is null where the mean size is within the margin. Agreement between methods doesn't show that they're right.", "quantities": [{"quantity": "the energy of the equation, per molecule, in eV", "methods_and_checks": ["Plane-wave PAW DFT in VASP 6.6.1, at 0 K with no vibrations. rev-vdW-DF2 relaxed the structures, and r²SCAN+rVV10, optB88-vdW and BEEF-vdW are single points on those. These calculations missed our marks against measured monolayers, as their changes of work function are off by 69 to 87%, mostly too negative, and their energies are unchecked. A second, harder search of 55 random layers found a packing over 0.1 eV lower for 3 of them, by up to 0.3 eV (16%). It moved their changes of work function, which depend strongly on the packing, by about 0.14 eV (12%) on average, and by up to 1.6 eV."], "members": [{"member": "R–COOH → RCOO* + ½ H₂", "note": "A carboxylate has bent over, and binds through its carbon too, with two single C–O bonds. Its dipole is unlike the upright form's. A run with spin in rev-vdW-DF2, on the relaxations' k-points, kept 2.9 μB a cell, which the values leave out.", "rev-vdW-DF2": -5.12, "r²SCAN+rVV10": -5.59, "optB88-vdW": -5.51, "BEEF-vdW": -4.26}, {"member": "R–NH₂ → RNH₂*", "note": "A run with spin in rev-vdW-DF2, on the relaxations' k-points, kept 2.7 μB a cell, which the values leave out. ", "rev-vdW-DF2": -1.53, "r²SCAN+rVV10": -1.63, "optB88-vdW": -1.82, "BEEF-vdW": -1.11}, {"member": "R–SH → RS* + ½ H₂", "note": "A run with spin in rev-vdW-DF2, on the relaxations' k-points, kept 3.3 μB a cell, which the values leave out.", "rev-vdW-DF2": -3.39, "r²SCAN+rVV10": -3.63, "optB88-vdW": -3.67, "BEEF-vdW": -2.81}], "agreement": {"margin": 0.1, "all methods": {"on_each_member's_sign": {"agree": 3, "disagree": 0}, "on_each_pair's_order": {"agree": 3, "disagree": 0}}, "r²SCAN+rVV10 against rev-vdW-DF2": {"on_each_member's_sign": {"agree": 3, "disagree": 0}, "on_each_pair's_order": {"agree": 3, "disagree": 0}, "mean_difference": -0.27, "mean_absolute_difference_as_percent_of_the_mean_size": 8.1, "mean_absolute_difference_in_changes_between_members_as_percent_of_their_mean_size": 10.3}, "optB88-vdW against rev-vdW-DF2": {"on_each_member's_sign": {"agree": 3, "disagree": 0}, "on_each_pair's_order": {"agree": 3, "disagree": 0}, "mean_difference": -0.32, "mean_absolute_difference_as_percent_of_the_mean_size": 9.6, "mean_absolute_difference_in_changes_between_members_as_percent_of_their_mean_size": 3.1}, "BEEF-vdW against rev-vdW-DF2": {"on_each_member's_sign": {"agree": 3, "disagree": 0}, "on_each_pair's_order": {"agree": 3, "disagree": 0}, "mean_difference": 0.62, "mean_absolute_difference_as_percent_of_the_mean_size": 18.5, "mean_absolute_difference_in_changes_between_members_as_percent_of_their_mean_size": 12.3}}}, {"quantity": "the change of work function, in eV"}]}